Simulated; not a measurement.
{"formula": "HfVRh6", "space_group": "P4/mmm", "property": "orbital make-up of the electronic states", "method": {"name": "r²SCAN, with Löwdin's projections of the states", "program": "our DFT code", "known_error": "In our tests on 61 crystals, our DFT code and VASP agreed within 0.05 eV on a centre and 1 point on a share nine times in ten, but another choice of orbitals often changes a share by 10 to 60% of itself, and typically moves a centre by 0.1 eV, or by 0.3 for an early metal's d and 0.7 for a metal's p."}, "notes": ["Our DFT code projects the states on free atoms' orbitals, made orthogonal by Löwdin's method, and our own script averages over energy, so counts and shares are approximate.", "A shell's centre is the mean energy of the middle 80% of its filled states, over all its element's atoms, and its marks are the means around their 10% and 90% points. Its count includes its share of the bonds, so a formally empty shell has one too.", "Energies are from the Fermi level, and states are counted down to −12 eV, or −17 for Hf 5d and V 3d. A shell may have gaps between its marks, so its centre is a mean and needn't be a level. Weight in a distant band can pull a mark far out, and the centre too.", "Densities of states are of both spins, and are converged to about 5%, except beside narrow peaks and in dips. Those at the Fermi level are averaged over about 0.1 eV, so beside a steep edge they take in its tail.", "The rest of the states lies in shells that aren't named, such as most elements' outer s, or in no orbital, as between the atoms. Most metals' empty p shells aren't projected on, so their neighbours' counts and shares take in part of that weight.", "These states are calculated without spin–orbit coupling, which would split Hf 5d."], "values": {"filled_shells": {"Hf 5d": {"electrons_per_atom": 2.9, "centre_eV": -3.06, "lower_mark_eV": -5.2, "upper_mark_eV": -0.7}, "V 3d": {"electrons_per_atom": 3.7, "centre_eV": -2.24, "lower_mark_eV": -4.8, "upper_mark_eV": -0.4}, "Rh 4d": {"electrons_per_atom": 8.2, "centre_eV": -2.9, "lower_mark_eV": -5.0, "upper_mark_eV": -0.8}}, "states_at_the_fermi_level_per_eV_per_atom": 0.6, "mean_states_per_eV_per_atom_in_ranges_from_the_fermi_level": {"−1.5 to 0 eV": 1.2, "−0.3 to 0 eV": 0.78, "0 to 0.3 eV": 0.58, "0 to 1.5 eV": 0.98}, "shares_at_the_fermi_level_percent": {"Rh 4d": 68, "V 3d": 13, "Hf 5d": 6, "the rest": 14}, "states_at_the_fermi_level_per_eV_per_atom_of_its_element": {"Hf 5d": 0.27, "V 3d": 0.6, "Rh 4d": 0.54}}, "structure": {"cell": {"a": 5.458, "c": 3.822}, "sites": [["Hf", "1a", 0, 0, 0], ["V", "1c", 0.5, 0.5, 0], ["Rh", "2f", 0, 0.5, 0], ["Rh", "4k", 0.2592, 0.2592, 0.5]], "relaxed_in": "r²SCAN", "starting_structure": "a guess, made by putting other elements into another crystal's structure, and relaxing or resizing it with learned potentials"}, "ground_state": {"method": "r²SCAN", "program": "our DFT code", "energy_above_hull_meV_per_atom": 12, "magnetic_order": "none"}, "notes_on_the_results": {"notes": ["Within 1.5 eV of the Fermi level the density of states, per eV and atom and averaged over about 0.1 eV, is highest (2.01) at +1.25 eV. It stays above half of that from +0.98 to +1.48 eV. Within 1.5 eV of the Fermi level it is lowest (0.55) at +0.35 eV."]}, "run_times": {"this_property": ["Our DFT code, r²SCAN single point with density of states (8 atoms, 441 k-points, 2,448-point k-mesh for the density of states): 46 s on 4 vCPUs (AMD EPYC)."]}}